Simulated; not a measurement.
{"series": "Diffusion of Ta along the Σ3 (111)[1-10] symmetric tilt boundary of metals", "what_changes": "the host", "about": "These values are gathered from the members' own records, and the series may have further members that aren't given here. A pair of members is compared in the methods that have both. The methods disagree on it if two put it in opposite orders, each by more than any stated margin, and it's otherwise too close to tell if one is within that margin. Signs are counted likewise. A percentage is null where the mean size is within the margin. Agreement between methods doesn't show that they're right.", "quantities": [{"quantity": "activation energy in the easiest direction, in eV", "methods_and_checks": ["r²SCAN forms and saddles in the DFT code, from a learned potential's search, with the other methods as single points on those structures, scaled to their own lattices. They're at 0 K, with one defect in a small periodic cell. Each activation energy counts from the lowest state in its own cell, so a boundary that binds the mover can have a higher one than the crystal and still carry more. H, B, C, N and O were made to travel only as interstitials. This sort missed its lab check, of activation energies in metals. Differences between guests in one metal were off by 0.41 eV, or 148% of their measured size. Differences between metals' self-diffusion were off by 0.50 eV, or 54% of their measured size. Most guests' measurements are of the triple product, which includes segregation, and were compared with the route's top over the guest in the perfect crystal. The median of three of our higher-energy boundaries stood for a polycrystal. Each was taken in its easiest direction, though a real polycrystal needs the harder ones too."], "members": [{"member": "Cu (fcc)", "r²SCAN": 1.82, "PBEsol": 1.91, "RPBE": 1.71}, {"member": "Mo (bcc)", "r²SCAN": 2.26, "PBEsol": 2.15, "RPBE": 2.06}, {"member": "Rh (fcc)", "r²SCAN": 3.36, "PBEsol": 3.69, "RPBE": 3.11}, {"member": "W (bcc)", "r²SCAN": 2.95, "PBEsol": 2.72, "RPBE": 2.66}, {"member": "Ir (fcc)", "r²SCAN": 3.75, "PBEsol": 4.08, "RPBE": 3.51}], "agreement": {"margin": 0.05, "all methods": {"on_each_member's_sign": {"agree": 5, "disagree": 0}, "on_each_pair's_order": {"agree": 10, "disagree": 0}}, "PBEsol against r²SCAN": {"on_each_member's_sign": {"agree": 5, "disagree": 0}, "on_each_pair's_order": {"agree": 10, "disagree": 0}, "mean_difference": 0.082, "mean_absolute_difference_as_percent_of_the_mean_size": 7.7, "mean_absolute_difference_in_changes_between_members_as_percent_of_their_mean_size": 31.5}, "RPBE against r²SCAN": {"on_each_member's_sign": {"agree": 5, "disagree": 0}, "on_each_pair's_order": {"agree": 10, "disagree": 0}, "mean_difference": -0.218, "mean_absolute_difference_as_percent_of_the_mean_size": 7.7, "mean_absolute_difference_in_changes_between_members_as_percent_of_their_mean_size": 8.3}}}, {"quantity": "segregation energy of the lowest state, in eV (negative where it's bound)", "methods_and_checks": ["r²SCAN forms and saddles in the DFT code, from a learned potential's search, with the other methods as single points on those structures, scaled to their own lattices. They're at 0 K, with one defect in a small periodic cell. Each activation energy counts from the lowest state in its own cell, so a boundary that binds the mover can have a higher one than the crystal and still carry more. H, B, C, N and O were made to travel only as interstitials. This sort missed its lab check, of activation energies in metals. Differences between guests in one metal were off by 0.41 eV, or 148% of their measured size. Differences between metals' self-diffusion were off by 0.50 eV, or 54% of their measured size. Most guests' measurements are of the triple product, which includes segregation, and were compared with the route's top over the guest in the perfect crystal. The median of three of our higher-energy boundaries stood for a polycrystal. Each was taken in its easiest direction, though a real polycrystal needs the harder ones too."], "members": [{"member": "Cu (fcc)", "r²SCAN": -0.01, "PBEsol": 0.0, "RPBE": -0.02}, {"member": "Mo (bcc)", "r²SCAN": 0.03, "PBEsol": 0.04, "RPBE": 0.02}, {"member": "Rh (fcc)", "r²SCAN": -0.08, "PBEsol": -0.08, "RPBE": -0.07}, {"member": "W (bcc)", "r²SCAN": -0.21, "PBEsol": -0.14, "RPBE": -0.18}, {"member": "Ir (fcc)", "r²SCAN": -0.11, "PBEsol": -0.11, "RPBE": -0.1}], "agreement": {"margin": 0.05, "all methods": {"on_each_member's_sign": {"agree": 3, "disagree": 0, "too_close_to_tell": 2}, "on_each_pair's_order": {"agree": 6, "disagree": 0, "too_close_to_tell": 4}}, "PBEsol against r²SCAN": {"on_each_member's_sign": {"agree": 3, "disagree": 0, "too_close_to_tell": 2}, "on_each_pair's_order": {"agree": 7, "disagree": 0, "too_close_to_tell": 3}, "mean_difference": 0.018, "mean_absolute_difference_as_percent_of_the_mean_size": 20.5, "mean_absolute_difference_in_changes_between_members_as_percent_of_their_mean_size": 25.9}, "RPBE against r²SCAN": {"on_each_member's_sign": {"agree": 3, "disagree": 0, "too_close_to_tell": 2}, "on_each_pair's_order": {"agree": 7, "disagree": 0, "too_close_to_tell": 3}, "mean_difference": 0.006, "mean_absolute_difference_as_percent_of_the_mean_size": 15.9, "mean_absolute_difference_in_changes_between_members_as_percent_of_their_mean_size": 17.2}}}, {"quantity": "activation energy in the easiest direction less the perfect crystal's, in eV", "methods_and_checks": ["r²SCAN forms and saddles in the DFT code, from a learned potential's search, with the other methods as single points on those structures, scaled to their own lattices. They're at 0 K, with one defect in a small periodic cell. Each activation energy counts from the lowest state in its own cell, so a boundary that binds the mover can have a higher one than the crystal and still carry more. H, B, C, N and O were made to travel only as interstitials. This sort missed its lab check, of activation energies in metals. Differences between guests in one metal were off by 0.41 eV, or 148% of their measured size. Differences between metals' self-diffusion were off by 0.50 eV, or 54% of their measured size. Most guests' measurements are of the triple product, which includes segregation, and were compared with the route's top over the guest in the perfect crystal. The median of three of our higher-energy boundaries stood for a polycrystal. Each was taken in its easiest direction, though a real polycrystal needs the harder ones too."], "members": [{"member": "Cu (fcc)", "r²SCAN": -0.07, "PBEsol": -0.06, "RPBE": -0.05}, {"member": "Mo (bcc)", "r²SCAN": -2.23, "PBEsol": -2.15, "RPBE": -1.96}, {"member": "Rh (fcc)", "r²SCAN": -0.35, "PBEsol": -0.36, "RPBE": -0.34}, {"member": "W (bcc)", "r²SCAN": -2.53, "PBEsol": -2.45, "RPBE": -2.22}, {"member": "Ir (fcc)", "r²SCAN": -0.63, "PBEsol": -0.65, "RPBE": -0.6}], "agreement": {"margin": 0.05, "all methods": {"on_each_member's_sign": {"agree": 4, "disagree": 0, "too_close_to_tell": 1}, "on_each_pair's_order": {"agree": 10, "disagree": 0}}, "PBEsol against r²SCAN": {"on_each_member's_sign": {"agree": 5, "disagree": 0}, "on_each_pair's_order": {"agree": 10, "disagree": 0}, "mean_difference": 0.028, "mean_absolute_difference_as_percent_of_the_mean_size": 3.4, "mean_absolute_difference_in_changes_between_members_as_percent_of_their_mean_size": 4.3}, "RPBE against r²SCAN": {"on_each_member's_sign": {"agree": 4, "disagree": 0, "too_close_to_tell": 1}, "on_each_pair's_order": {"agree": 10, "disagree": 0}, "mean_difference": 0.128, "mean_absolute_difference_as_percent_of_the_mean_size": 11.0, "mean_absolute_difference_in_changes_between_members_as_percent_of_their_mean_size": 12.5}}}, {"quantity": "activation energy of that mover's dilute flux in the easiest direction less the perfect crystal's, in eV (with the segregation energy counted)", "methods_and_checks": ["r²SCAN forms and saddles in the DFT code, from a learned potential's search, with the other methods as single points on those structures, scaled to their own lattices. They're at 0 K, with one defect in a small periodic cell. Each activation energy counts from the lowest state in its own cell, so a boundary that binds the mover can have a higher one than the crystal and still carry more. H, B, C, N and O were made to travel only as interstitials. This sort missed its lab check, of activation energies in metals. Differences between guests in one metal were off by 0.41 eV, or 148% of their measured size. Differences between metals' self-diffusion were off by 0.50 eV, or 54% of their measured size. Most guests' measurements are of the triple product, which includes segregation, and were compared with the route's top over the guest in the perfect crystal. The median of three of our higher-energy boundaries stood for a polycrystal. Each was taken in its easiest direction, though a real polycrystal needs the harder ones too."], "members": [{"member": "Cu (fcc)", "r²SCAN": -0.08, "PBEsol": -0.06, "RPBE": -0.07}, {"member": "Mo (bcc)", "r²SCAN": -2.2, "PBEsol": -2.11, "RPBE": -1.94}, {"member": "Rh (fcc)", "r²SCAN": -0.43, "PBEsol": -0.44, "RPBE": -0.41}, {"member": "W (bcc)", "r²SCAN": -2.74, "PBEsol": -2.59, "RPBE": -2.41}, {"member": "Ir (fcc)", "r²SCAN": -0.74, "PBEsol": -0.76, "RPBE": -0.7}], "agreement": {"margin": 0.05, "all methods": {"on_each_member's_sign": {"agree": 5, "disagree": 0}, "on_each_pair's_order": {"agree": 10, "disagree": 0}}, "PBEsol against r²SCAN": {"on_each_member's_sign": {"agree": 5, "disagree": 0}, "on_each_pair's_order": {"agree": 10, "disagree": 0}, "mean_difference": 0.046, "mean_absolute_difference_as_percent_of_the_mean_size": 4.7, "mean_absolute_difference_in_changes_between_members_as_percent_of_their_mean_size": 6.2}, "RPBE against r²SCAN": {"on_each_member's_sign": {"agree": 5, "disagree": 0}, "on_each_pair's_order": {"agree": 10, "disagree": 0}, "mean_difference": 0.132, "mean_absolute_difference_as_percent_of_the_mean_size": 10.7, "mean_absolute_difference_in_changes_between_members_as_percent_of_their_mean_size": 12.4}}}]}